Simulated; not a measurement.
{"property": "local vibrational modes of a defect", "host": "4H-SiC", "formula": "SiC", "defect": "F on a site of C paired with P on a site of C", "symbol": "F_C–P_C", "charge": "0", "space_group_of_the_host": "P6_3mc", "series": ["Local modes of F on a site of C paired with another defect, in 4H-SiC", "Local modes of F_C–P_C in 4H-SiC, by charge", "Local modes of F_C–P_C(0) across hosts"], "method": "Every value is calculated by DFT, and not measured, in the plane-wave PAW program VASP 6.6.1, and is in the meta-GGA r²SCAN unless it's under another method's name. The cell has 96 sites, on the lattice of r²SCAN in our DFT code, with one mean-value k-point, a cutoff of 500 eV and the PAW files C_GW_new, F_GW_new, P_GW and Si. Each run began with a rough one in PBEsol. The form and spin that it starts from were the lowest at this charge in HSE06, in a search of many sites, shapes and spins in our DFT code, on an earlier build, in which this charge is stable for some Fermi levels. That leaves out states whose carrier spreads into the host's bands. Such a search misses a lower form in about 4% of cases. r²SCAN relaxed that start, and moved the light atom (F#1) by ±0.02 Å along three axes. The other force constants began as the perfect supercell's in r²SCAN, with guessed springs for new bonds. Those that a local mode needs were then calculated, by further moves along it, until at least 95% of it lay along calculated moves. That analysis is by our own code. To compare methods, the screened hybrid HSE06 and the GGAs PBEsol and RPBE were each set to relax the defect in that cell, and to move one light atom there along its stiffest axis. All keep that one lattice. Each method's own would change its values. There is no dispersion term, spin–orbit coupling, temperature or zero-point expansion of the lattice.", "lab_check": "For modes of heavier atoms, r²SCAN passed a check against 45 measured lines in semiconductors, with none in an oxide. It found no mode for one. Its harmonic values of the rest were 2.0% off on average and 9% at worst, and its changes between defects in one host were 8% off, with the right sign in 269 of the 270 that were over 3%. HSE06 was about 2% off, and PBEsol and RPBE 3 to 4% too low. Over both H and heavier atoms, 45 isotope shifts were 4.6% off. Most of the measured lines were read in abstracts, reviews and tables, and no mode in a gap of the host's bands was among them.", "known_error": "In 95 defects in oxides, nitrides and other crystals with wide gaps, a cell of about twice this size changed local modes by 0.5% on average and 2.6% at most, but for one that relaxed otherwise. A 2×2×2 k-mesh changed those of about 120 defects by 0.2% on average and 3% at most. Harder PAW files at 950 eV changed 115 defects' modes by 0.5% on average and 7% at most. Moving every atom changed three defects' by at most 0.2%. A mode near a band's edge can count as local in one cell and not in another, and one can be missed if it's weakly localised, above all in a gap, or if it lies mostly on a displaced neighbour. Under 1,000 cm⁻¹ HSE06's values, which come from its forces, are now and then rough. ", "definitions": "A local mode here lies outside the perfect crystal's phonon bands (over 1% above their top, or in a gap and 2.5% clear of them), and has at least 30% of its kinetic energy on the light atoms and their neighbours. The defect's other atoms may have modes of their own, which are given apart, and only where they were calculated and lie over 2% above the bands. The point group is that of the atoms within about 3 Å of the defect, to 0.05 Å. Modes that it makes degenerate are given as one, at their mean, since the cell's shape and its k-points can split them, and can lower the point group too. Wavenumbers are harmonic unless they're called anharmonic, and are for each element's commonest isotope. Whether a mode shows in infrared absorption or Raman scattering isn't calculated. A light atom's force constants and own wavenumbers are with every other atom held, along its three principal axes, and aren't lines of a spectrum. Its quartiles are those of the wavenumbers among which its kinetic energy along that axis is shared once all atoms move. Inside the host's bands these are rough, since they rest mostly on the perfect crystal's force constants, and are no sharp lines. A small v is a vacancy.", "notes": ["In the search r²SCAN preferred a somewhat different structure, so in r²SCAN this one may be metastable."], "structure_in_r²SCAN": {"shape": "One F lies 0.84 Å from a 4-fold site of C, with 1 Si at 1.60 Å. One P lies on a 4-fold site of C, with 4 Si at 2.15 to 2.26 Å. Those two atoms are 3.13 Å apart. Of the host's other atoms, these have drawn together: Si–Si from 3.08 to 2.38 Å.", "point_group": "C1", "atoms_Å": {"F#1": "0.000 0.000 0.000", "Si#2": "0.044 -0.137 -1.591", "Si#3": "0.364 -1.469 1.655", "P#4": "-1.365 -2.688 0.846"}, "largest_force_left_eV/Å": 0.004}, "electrons_in_r²SCAN": {"net_spin_μB": 0, "least_gap_within_one_spin_at_the_k_point_eV": 0.97, "energies_of_other_net_spins_above_it_unrelaxed_eV": {"2 μB": 0.95}}, "top_of_the_host's_phonon_bands_in_r²SCAN": "956 cm⁻¹, from the force constants of a perfect cell of 160 sites. Those lack the long-range field of the longest longitudinal optical waves, which may lie higher, or in a gap. Without that field a gap among the optical bands can also close, and a mode in it then isn't listed.", "local_modes": "In r²SCAN none was found about F#1, whose motion is shared among the host's own modes, or only weakly localised.", "light_atoms_in_r²SCAN": [{"atom": "F#1", "neighbours_Å": {"Si#2": 1.597}, "principal_axes": [{"axis": "-0.01 0.03 1.00", "force_constant_eV/Å²": 36.2, "own_wavenumber_cm⁻¹": 720, "quartiles_cm⁻¹": [400, 840, 860]}, {"axis": "-0.23 0.97 -0.03", "force_constant_eV/Å²": 3.1, "own_wavenumber_cm⁻¹": 211, "quartiles_cm⁻¹": [140, 140, 140]}, {"axis": "0.97 0.23 0.00", "force_constant_eV/Å²": 2.24, "own_wavenumber_cm⁻¹": 179, "quartiles_cm⁻¹": [120, 120, 120]}]}], "own_wavenumber_of_F#1_along_its_stiffest_axis": {"by_method_cm⁻¹": {"r²SCAN": 720, "HSE06": 723, "PBEsol": 643, "RPBE": 661}, "methods'_range_as_%_of_their_mean": 11.7}, "bonds_by_method_Å": {"F#1–Si#2": {"r²SCAN": 1.597, "HSE06": 1.596, "PBEsol": 1.628, "RPBE": 1.628}}, "host_crystal": {"primitive_cell_Å": ["3.0779 0.0000 0.0000", "-1.5390 2.6655 0.0000", "0.0000 0.0000 10.0772"], "supercell_matrices": {"96 sites": [[4, 2, 0], [-2, 2, 0], [1, 2, 1]]}}, "run_times": ["r²SCAN relaxation, force constants and local modes, in VASP, in the small cell (96 atoms): 1,134 s on 16 vCPUs (Intel Xeon).", "HSE06 relaxation and displacements, in VASP, in the small cell (96 atoms): 689 s on 32 vCPUs (AMD EPYC).", "PBEsol relaxation and displacements, in VASP, in the small cell (96 atoms): 392 s on 16 vCPUs (Intel Xeon).", "RPBE relaxation and displacements, in VASP, in the small cell (96 atoms): 416 s on 16 vCPUs (AMD EPYC).", "r²SCAN single point at another spin, in VASP, in the small cell (96 atoms): 92 s on 16 vCPUs (AMD EPYC)."]}